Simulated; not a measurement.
{"property": "segregation of a dopant, solute or vacancy to a planar fault", "host": "TiSi2", "host_structure": "C54", "fault": "stacking fault on (0 0 1), with a shift of 1/4[1 1 0]", "guest": "Pt on a site of Ti", "series": ["Guests on sites of Ti at the stacking fault on (0 0 1), with a shift of 1/4[1 1 0] in C54 TiSi2"], "definition": "A segregation energy is that of the cell with the guest at a site, less that with it at the reference, 11.8 Å from the fault's middle. A negative one means that the fault binds the guest.", "method": "r²SCAN, with plane waves and PAW, in a fixed periodic cell of 108 sites, in which the faults lie 26 Å apart and the guest 8.2 Å from its images. The learned potential PET-MAD, which knows no charge, relaxed 15 starts, with the guest or its neighbours pushed off each site. r²SCAN relaxed every atom, from each ideal site, keeping each start's symmetry. The plane waves faded out smoothly about a cutoff of 570 eV, with Gaussian smearing of 0.2 eV, and energies are taken to zero width. It was relaxed on 3×3×1 k-points, and its energy is on 9×9×2. The DFT code's search for lower electronic states ran on each final structure, on the coarser mesh, and included magnetic ones. PBEsol and RPBE repeated the main sites as single points on r²SCAN's structures, at 330 and 330 eV. The structures were scaled by 0.996 for PBEsol and 1.011 for RPBE, which brings the pure host to that functional's own volume. There is no spin–orbit coupling, and no vibration or temperature. Neighbours are listed out to 3.07 Å, or to 1.22 times the nearest one's distance if that is more.", "known_errors": "These segregation energies haven't been checked against measurements. Wider or longer cells, or denser k-meshes, moved the energies of ten substitutional solutes in nonmagnetic elemental metals by 0.005 eV (5%) on average, and at most by 0.02. Larger cells weren't tried in compounds. A search with three times the starts and no symmetry changed one of 13 cases drawn at random, none of them an interstitial, by over 0.01 eV. That was Ni in TiN, by 0.06, which can leave its site in several directions. A metal's expansion is an estimate, corrected by the finer mesh's stress and a guessed stiffness, and can differ by 0.05 Å from its relaxed structure's.", "segregation_energy_on_the_site_nearest_the_fault's_middle_eV": {"r2SCAN": -0.275, "PBEsol": -0.277, "RPBE": -0.248}, "agreement": "The methods agree on the sign. They span 0.029, or 11% of their mean size.", "sites": [{"height_ang": 1.09, "segregation_energy_eV": {"r2SCAN": -0.275, "PBEsol": -0.277, "RPBE": -0.248}, "r2SCAN": {"without_the_guest": {"neighbours_ang": "2 Si at 2.551, 2 Si at 2.574, 2 Si at 2.710, 2 Si at 2.740, 2 Si at 2.804", "bader_charge_e": 1.25}, "neighbours_ang": "3 Si at 2.593, 1 Si at 2.596, 1 Si at 2.790, 1 Si at 2.795, 2 Si at 2.822, 1 Si at 2.902, 1 Si at 2.907", "move_off_the_site_ang": 0.02, "bader_charge_e": -1.16, "segregation_on_the_coarser_mesh_eV": -0.335}}, {"height_ang": 3.2, "segregation_energy_eV": {"r2SCAN": -0.163, "PBEsol": -0.162, "RPBE": -0.148}, "r2SCAN": {"without_the_guest": {"neighbours_ang": "2 Si at 2.562, 2 Si at 2.569, 2 Si at 2.720, 2 Si at 2.759, 2 Si at 2.775", "bader_charge_e": 1.25}, "neighbours_ang": "2 Si at 2.572, 2 Si at 2.618, 1 Si at 2.793, 1 Si at 2.798, 1 Si at 2.841, 1 Si at 2.848, 2 Si at 2.875", "move_off_the_site_ang": 0.03, "bader_charge_e": -1.15, "segregation_on_the_coarser_mesh_eV": -0.203}}, {"height_ang": 5.37, "segregation_energy_eV": {"r2SCAN": -0.225}, "r2SCAN": {"without_the_guest": {"neighbours_ang": "2 Si at 2.537, 2 Si at 2.558, 2 Si at 2.727, 2 Si at 2.740, 2 Si at 2.786", "bader_charge_e": 1.25}, "neighbours_ang": "2 Si at 2.575, 2 Si at 2.590, 2 Si at 2.806, 2 Si at 2.816, 2 Si at 2.885", "move_off_the_site_ang": 0.02, "bader_charge_e": -1.17, "segregation_on_the_coarser_mesh_eV": -0.274}}, {"height_ang": 9.62, "segregation_energy_eV": {"r2SCAN": -0.012}, "r2SCAN": {"without_the_guest": {"neighbours_ang": "4 Si at 2.545, 4 Si at 2.739, 2 Si at 2.775", "bader_charge_e": 1.25}, "neighbours_ang": "2 Si at 2.570, 2 Si at 2.585, 4 Si at 2.815, 2 Si at 2.877", "move_off_the_site_ang": 0.01, "bader_charge_e": -1.17, "segregation_on_the_coarser_mesh_eV": -0.011}}, {"height_ang": 11.75, "role": "the reference", "stands_at_eV": 0.0, "r2SCAN": {"without_the_guest": {"neighbours_ang": "4 Si at 2.546, 4 Si at 2.738, 2 Si at 2.777", "bader_charge_e": 1.25}, "neighbours_ang": "2 Si at 2.575, 2 Si at 2.582, 4 Si at 2.815, 2 Si at 2.876", "move_off_the_site_ang": 0.01, "bader_charge_e": -1.16}}], "relaxation_volume_at_the_reference_from_the_cell's_pressure_r2SCAN_ang3": -1.2, "clean_fault_r2SCAN": {"energy_mJ_per_m2": 186, "expansion_along_the_normal_ang": 0.08, "volume_for_each_site_ang3": 14.01}, "perfect_crystal_r2SCAN": {"space_group": "Fddd (70)", "unstrained_cell_to_which_the_indices_refer": {"a_ang": 8.228, "b_ang": 4.778, "c_ang": 8.523, "alpha": 90.0, "beta": 90.0, "gamma": 90.0}, "bulk_modulus_at_fixed_shape_and_sites_GPa": 151}, "structures_r2SCAN": {"about": "The atoms are those nearest the guest, in Å from it, with z along the fault's normal.", "cell_ang": [[7.115, 4.132, 0.0], [-7.157, 4.132, 0.0], [-1.179, -2.066, 25.653]], "at_a_height_of_1.09_ang": ["Pt 0.000 0.000 0.000", "Si 1.296 -0.664 2.143", "Si -1.295 0.664 2.145", "Si -1.174 -0.803 -2.171", "Si 1.182 0.794 -2.170", "Si -2.413 1.400 -0.034", "Si 2.418 -1.403 -0.036", "Si -2.451 -1.396 0.010", "Si 2.454 1.395 0.013", "Si -0.034 2.902 0.000", "Si 0.037 -2.906 0.003", "Ti 1.194 2.064 2.137", "Ti -1.193 -2.068 2.136", "Ti -1.186 2.073 -2.176", "Ti 1.197 -2.085 -2.175", "Si 1.189 3.360 -2.156", "Si -3.509 -0.673 2.142", "Si 3.510 0.674 2.141", "Si 1.171 -3.432 2.147", "Si -3.590 0.697 -2.167", "Si 3.602 -0.708 -2.168", "Si 1.137 0.672 4.288", "Si -1.133 -0.677 4.288", "Si 0.036 1.381 -4.314", "Si -0.022 -1.391 -4.313", "Ti 3.579 -2.069 2.100", "Ti 3.563 2.059 -2.156"], "at_the_reference": ["Pt 0.000 0.000 0.000", "Si -0.070 -1.447 2.129", "Si 0.070 1.449 2.128", "Si 1.295 -0.655 -2.135", "Si -1.294 0.660 -2.135", "Si 0.033 -2.813 -0.035", "Si 2.428 -1.422 0.032", "Si -2.429 1.424 0.033", "Si -0.035 2.817 -0.036", "Si -2.487 -1.442 -0.002", "Si 2.487 1.445 -0.002", "Ti -1.193 -2.059 -2.135", "Ti 2.384 0.016 2.134", "Ti -2.384 -0.013 2.134", "Ti 1.194 2.065 -2.134", "Si -2.309 -2.718 2.130", "Si -3.504 -0.658 -2.137", "Si 3.503 0.662 -2.139", "Si 2.406 -2.753 2.138", "Si -1.200 3.456 -2.146", "Si 1.153 0.661 4.266", "Si -1.153 -0.662 4.267", "Si 1.141 0.678 -4.270", "Si -1.144 -0.669 -4.270", "Ti 0.021 -4.131 2.097", "Ti -3.577 2.070 -2.097"]}, "run_times": ["r²SCAN relaxation of the perfect crystal, in the DFT code (6 atoms): 77 s on 8 vCPUs (AMD EPYC).", "a search of a boundary's structures on the learned potential PET-MAD (36 atoms): 45 s on 16 vCPUs (AMD EPYC).", "r²SCAN relaxation of a fault, with single points of it and of the perfect crystal, in the DFT code (36 atoms): 435 s on 16 vCPUs (AMD EPYC).", "a search of a guest's sites and forms on the learned potential PET-MAD (108 atoms): 44 s on 16 vCPUs (AMD EPYC).", "r²SCAN runs of the wide cell without a guest, in the DFT code, 2 runs (108 atoms): 180 to 273 s each on 16 vCPUs (AMD EPYC).", "r²SCAN relaxation and single point of a guest at one site, in the DFT code, 5 runs (108 atoms): 652 to 3,341 s each on 16 vCPUs (AMD EPYC, Intel Xeon).", "PBEsol search for the perfect crystal's volume, in the DFT code (6 atoms): 32 s on 8 vCPUs (AMD EPYC).", "PBEsol single points on r²SCAN's structures, in the DFT code, 3 runs (108 atoms): 385 to 518 s each on 16 vCPUs (Intel Xeon 6975P-C).", "RPBE search for the perfect crystal's volume, in the DFT code (6 atoms): 28 s on 8 vCPUs (AMD EPYC).", "RPBE single points on r²SCAN's structures, in the DFT code, 3 runs (108 atoms): 399 to 1,084 s each on 16 vCPUs (Intel Xeon, Intel Xeon 6975P-C, Intel Xeon Platinum 8259CL)."]}